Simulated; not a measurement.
{"material": "Fm-3m HoTe(100) on Ia-3d Y₃Al₅O₁₂(100)", "family": "metals on semiconductors and insulators", "design": {"substrate": "Y3Al5O12", "film": "HoTe", "fit": 1}, "method": "One abrupt interface between two stoichiometric slabs in vacuum, at 0 K, with the film strained to the substrate. Indices are on the axes of each space group's standard setting. Each crystal was relaxed beforehand in r²SCAN+rVV10 in VASP. The learned potential PET-MAD ranked its faces and endings, and with D3 chose the arrangement, and but for magnetic metals and some other magnets set the film's thinning and inner displacements and each slab's far face, which DFT holds as they are. r²SCAN+rVV10 in our DFT code (PAW, 480 eV, dipole correction) relaxed up to 6 Å on each side of the interface, and the same atoms of each slab alone, for up to three pairs of endings. The values are those of the pair with the highest work of separation less the cost of its two cuts, which is the potential's less what the bare slabs gain in DFT. Band edges are those of the unstrained bulk crystals in HSE06, plus any spin–orbit shift from r²SCAN in VASP, lined up by the atoms' potentials in each slab's middle, and followed to the interface along any field there.", "check_against_measurements": {"summary": "The barriers were compared with published measurements on 249 pairs, whatever face was measured and with a pair's two barriers related by its measured gap, and were 0.45 eV off for electrons and 0.53 for holes (root mean square), with the largest misses on wide gaps. Their differences between two substrates under one metal beat predicting none, though for electrons only narrowly without the gaps of over 5 eV, but those between two metals on one substrate didn't: they were 0.44 eV off against 0.38, though 70% of those measured at 0.2 eV or more had the right sign. The works were compared with those of 62 pairs, mostly from liquid drops on ceramics or glass and then raised by 28% (the median by which the solid metals' calculated surface energies exceed their liquids' measured surface tensions), and were 0.76 J/m² too high on average, most of all on nitrides, SiC and diamond, and their differences were worse than predicting none (1.04 against 0.54 J/m²). The dipole is unchecked. Where two metals' barriers were calculated to differ by 0.65 eV or more, the measured difference was typically a third of that, so a ranking of metals is the calculation's, and may not hold in real contacts. The 25 electron barriers that were calculated at 0.6 eV or less, with 1.5 eV or more for holes, were 0.5 eV too low on average. About a fifth of the library was added after this comparison: most of its magnets, ordered alloys and semimetals, every crystal of over 24 atoms, and those with Pr, Nd or a noble gas. Eleven electron barriers with those metals, seven of them Cr's, were then 0.77 eV off, or 0.43 without Cr on BN, which was 2.2 eV too low. Three more were stopped unfinished.", "properties": {"electron barrier": {"bar": "missed, with an error in a change of substrate of 0.63 eV, against a bar of 0.40 and 1.31 for predicting no change", "least_change_taken_as_resolved": "0.65 eV"}, "hole barrier": {"bar": "missed, with an error in a change of substrate of 0.80 eV, against a bar of 0.40 and 1.71 for predicting no change", "least_change_taken_as_resolved": "0.8 eV"}}, "failed": {"a barrier's change between two metals on one substrate": "an error of 0.44 eV, against a bar of 0.40 and 0.38 for predicting no change", "work of separation": "an error in a change of 1.04 J/m², against a bar of 0.45 and 0.54 for predicting no change"}}, "known_limit": "Against measurements of liquid metals on crystals with a gap, this method's works of separation did worse than predicting no change. They are those of ideal, clean faces, and can be many times the measured ones, above all on diamond, SiC and nitrides. Where our DFT code holds a lanthanide's 4f shell in the core, it uses pslibrary's PAW files with an added f projector. That projector was set by agreement with VASP, so a repeat in VASP isn't wholly independent.", "warnings": ["The 4f electrons of Ho are held in the core, as for a trivalent atom, by pslibrary's PAW files with an added f projector that was set by agreement with VASP.", "Only those faces of Y₃Al₅O₁₂ that have small cells were tried, so it may have one of lower energy.", "Nothing tests how far the two crystals would react in time, or whether this interface could be grown. Other faces, endings or oxygen contents can give very different values."], "caution": "Some of these results are doubtful; see the notes after them.", "substrate": {"formula": "Y3Al5O12", "space_group": "Ia-3d", "lattice_lengths_A": [11.98, 11.98, 11.98], "face": "(100)", "cells_in_the_ending": 1, "outer_planes_before_relaxing": "YAlO, O₃ at 0.6 Å, O₈ at 1.3 Å, Y₄Al₈ at 1.8 Å (the cut goes through a plane of Y₂Al₂O₄, and leaves it partly filled, with YAlO)", "on_the_relaxed_bare_face": "each element's outermost atom lies at a depth of 0.0 Å for O, 0.3 Å for Y and 0.6 Å for Al", "hse06_gap_eV": 6.25, "r2scan_rvv10_gap_without_spin_orbit_coupling_eV": 5.06, "spin_orbit_coupling_included": true, "bare_ionisation_energy_eV": 7.69, "bare_electron_affinity_eV": 1.45}, "film": {"formula": "HoTe", "space_group": "Fm-3m", "lattice_lengths_A": [6.089, 6.089, 6.089], "face": "(100)", "cells_in_the_ending": 1, "outer_planes_before_relaxing": "HoTe, HoTe at 3.0 Å", "on_the_relaxed_bare_face": "each element's outermost atom lies at a depth of 0.0 Å for Te and 0.8 Å for Ho", "note": "The lattice lengths are the unstrained crystal's, and the bare levels the strained film's.", "bare_work_function_eV": 3.31}, "fit": "8 cells of HoTe(100) on 1 of Y₃Al₅O₁₂(100), with [010] along [001], in 143.5 Å² and 344 atoms; the film is strained by −1.6% and −1.6% in the plane and +0.5% along its normal", "values": {"electron_barrier_eV": 1.33, "hole_barrier_eV": 4.92, "work_of_separation_J_per_m2": 1.15, "shortest_distance_across_A": 2.07, "interface_dipole_eV": 0.54}, "standard_errors": {}, "definitions": {"electron_barrier_eV": "The substrate's conduction edge less the Fermi level.", "hole_barrier_eV": "The Fermi level less the substrate's valence edge.", "work_of_separation_J_per_m2": "The energy to part the interface into two relaxed slabs, with the film still strained.", "shortest_distance_across_A": "The shortest distance between an atom of the substrate and one of the film.", "interface_dipole_eV": "How far joining raises the film's levels against the substrate's, from where a common vacuum level puts them."}, "search": ["the learned potential PET-MAD, with D3's dispersion, relaxed 32 placings, and has a work of separation of 1.02 J/m² for this one", "Y₃Al₅O₁₂ ends, before relaxing and in one cell of its face, in YAlO, O₃ at 0.6 Å, O₈ at 1.3 Å, Y₄Al₈ at 1.8 Å (the cut goes through a plane of Y₂Al₂O₄, and leaves it partly filled, with YAlO)", "HoTe ends, before relaxing and in one cell of its face, in HoTe, HoTe at 3.0 Å", "the potential has no spin, and was given Y in place of Ho"], "other_endings": [], "bonding": "shortest distance across 2.07 Å (Ho–O, the film's atom first); contacts within 1.17 times their covalent radii and 0.7 Å of both atoms' shortest: Ho–O 4.2 per nm² at 2.07–2.33 Å, Te–Al 0.7 per nm² at 2.79 Å, Te–Y 2.8 per nm² at 2.85–3.72 Å, Ho–Al 1.4 per nm² at 3.03–3.29 Å", "structure": {"cell_A": [[11.98, 0.0, 0.0], [0.0, 11.98, 0.0], [0.0, 0.0, 48.0]], "symbols": "O Y Al O O O O O O O O O O O Y Y Y Y Al Al Al Al Al Al Al Al O O O O O O O O O O O O Y Y Al Al O O O O O O O O O O O O Y Y Y Y Al Al Al Al Al Al Al Al O O O O O O O O O O O O Y Y Al Al O O O O O O O O O O O O Y Y Y Y Al Al Al Al Al Al Al Al O O O O O O O O O O O O Y Y Al Al O O O O O O O O O O O O Y Y Y Y Al Al Al Al Al Al Al Al O O O O O O O O O O O O Y Y Al Al O O O O O O O O O O O O Y Y Y Y Al Al Al Al Al Al Al Al O O O O O O O O O O O O Y Y Al Al O O O O O O O O O O O O Y Y Y Y Al Al Al Al Al Al Al Al O O O O O O O O O O O O Y Y Al Al O O O O O O O O O O O O Y Y Y Y Al Al Al Al Al Al Al Al O O O O O O O O O O O Y Al O Ho Te Ho Te Ho Te Ho Te Ho Te Ho Te Ho Te Ho Te Ho Te Ho Te Ho Te Ho Te Ho Te Ho Te Ho Te Ho Te Ho Te Ho Te Ho Te Ho Te Ho Te Ho Te Ho Te Ho Te Ho Te Ho Te Ho Te Ho Te Ho Te Ho Te Ho Te Ho Te", "substrate_atoms": 280, "positions_from_the_learned_potential_A": [[3.44, 8.16, 7.26], [3.05, 6.22, 7.54], [8.24, 7.06, 7.92], [5.26, 6.11, 7.91], [0.71, 5.68, 7.85], [6.47, 0.23, 7.8], [1.26, 9.34, 8.44], [10.67, 3.39, 8.51], [4.76, 2.68, 8.6], [7.06, 8.28, 8.18], [2.22, 1.45, 8.76], [8.18, 5.45, 8.46], [9.74, 7.79, 8.36], [3.8, 10.69, 8.85], [6.05, 10.54, 8.94], [0.18, 7.47, 9.0], [0.06, 1.6, 9.19], [5.93, 4.47, 9.12], [9.35, 9.17, 9.43], [3.05, 2.94, 9.27], [9.17, 2.77, 9.26], [3.1, 9.03, 8.74], [6.03, 1.47, 8.87], [11.92, 4.57, 8.98], [0.69, 10.15, 9.83], [5.76, 7.37, 9.02], [3.47, 4.73, 9.38], [9.76, 1.13, 9.43], [8.44, 10.63, 9.47], [2.39, 7.2, 9.48], [4.72, 8.54, 9.76], [7.38, 2.68, 9.29], [1.11, 3.48, 9.75], [11.03, 9.41, 9.96], [0.58, 11.78, 10.3], [5.48, 0.47, 10.28], [6.52, 6.38, 10.33], [11.26, 5.71, 10.22], [8.96, 5.95, 10.58], [3.12, 0.08, 10.33], [9.02, 11.94, 10.48], [2.94, 5.94, 10.56], [8.68, 8.31, 10.88], [9.31, 3.62, 10.88], [2.22, 9.74, 10.84], [3.35, 2.39, 10.96], [6.37, 10.2, 11.45], [0.38, 7.73, 11.54], [5.65, 4.16, 11.46], [11.59, 1.82, 11.51], [1.75, 5.37, 11.74], [10.18, 11.38, 11.73], [4.16, 6.53, 11.7], [7.82, 0.64, 11.66], [1.49, 2.99, 12.11], [10.5, 8.95, 12.21], [4.47, 9.03, 11.97], [7.47, 2.96, 12.13], [5.96, 6.0, 12.06], [5.99, 0.0, 12.02], [11.97, 5.99, 12.07], [11.98, 0.04, 12.11], [10.47, 3.02, 12.1], [1.44, 8.95, 12.2], [7.48, 8.98, 12.07], [4.51, 2.98, 12.12], [10.19, 6.59, 12.46], [1.76, 0.62, 12.48], [7.78, 5.38, 12.44], [4.2, 11.36, 12.4], [5.64, 1.78, 12.74], [11.58, 4.23, 12.7], [6.32, 7.79, 12.68], [0.32, 10.18, 12.76], [3.36, 3.6, 13.29], [2.63, 8.38, 13.29], [9.35, 2.39, 13.29], [8.62, 9.59, 13.29], [3.0, 5.99, 13.58], [8.99, 0.0, 13.58], [3.0, 0.0, 13.58], [8.99, 5.99, 13.58], [11.37, 0.37, 13.86], [6.6, 11.61, 13.86], [5.38, 5.62, 13.86], [0.61, 6.36, 13.86], [7.2, 3.36, 14.47], [4.78, 9.35, 14.47], [10.77, 8.62, 14.47], [1.21, 2.63, 14.47], [8.38, 7.2, 14.71], [2.39, 10.77, 14.71], [3.6, 1.21, 14.71], [9.59, 4.78, 14.71], [0.0, 4.49, 15.08], [5.99, 1.5, 15.08], [5.99, 7.49, 15.08], [0.0, 10.48, 15.08], [3.0, 3.0, 15.08], [8.99, 8.99, 15.08], [3.0, 8.99, 15.08], [8.99, 3.0, 15.08], [0.0, 7.49, 15.08], [5.99, 10.48, 15.08], [5.99, 4.49, 15.08], [0.0, 1.5, 15.08], [9.59, 10.77, 15.44], [3.6, 7.2, 15.44], [2.39, 4.78, 15.44], [8.38, 1.21, 15.44], [10.77, 2.63, 15.68], [1.21, 8.62, 15.68], [7.2, 9.35, 15.68], [4.78, 3.36, 15.68], [6.6, 5.62, 16.29], [11.37, 6.36, 16.29], [0.61, 0.37, 16.29], [5.38, 11.61, 16.29], [3.0, 0.0, 16.57], [8.99, 5.99, 16.57], [3.0, 5.99, 16.57], [8.99, 0.0, 16.57], [2.63, 2.39, 16.86], [3.36, 9.59, 16.86], [8.62, 3.6, 16.86], [9.35, 8.38, 16.86], [0.37, 4.21, 17.46], [6.36, 1.78, 17.46], [11.61, 10.2, 17.46], [5.62, 7.77, 17.46], [7.77, 11.37, 17.7], [4.21, 5.38, 17.7], [10.2, 0.61, 17.7], [1.78, 6.6, 17.7], [7.49, 8.99, 18.07], [4.49, 3.0, 18.07], [10.48, 3.0, 18.07], [1.5, 8.99, 18.07], [0.0, 0.0, 18.07], [0.0, 5.99, 18.07], [5.99, 0.0, 18.07], [5.99, 5.99, 18.07], [4.49, 8.99, 18.07], [7.49, 3.0, 18.07], [1.5, 3.0, 18.07], [10.48, 8.99, 18.07], [4.21, 0.61, 18.44], [7.77, 6.6, 18.44], [1.78, 11.37, 18.44], [10.2, 5.38, 18.44], [11.61, 7.77, 18.68], [5.62, 10.2, 18.68], [0.37, 1.78, 18.68], [6.36, 4.21, 18.68], [9.35, 9.59, 19.28], [8.62, 2.39, 19.28], [3.36, 8.38, 19.28], [2.63, 3.6, 19.28], [8.99, 0.0, 19.57], [3.0, 5.99, 19.57], [8.99, 5.99, 19.57], [3.0, 0.0, 19.57], [5.38, 6.36, 19.85], [0.61, 5.62, 19.85], [11.37, 11.61, 19.85], [6.6, 0.37, 19.85], [1.21, 9.35, 20.46], [10.77, 3.36, 20.46], [4.78, 2.63, 20.46], [7.2, 8.62, 20.46], [2.39, 1.21, 20.7], [8.38, 4.78, 20.7], [9.59, 7.2, 20.7], [3.6, 10.77, 20.7], [5.99, 10.48, 21.07], [0.0, 7.49, 21.07], [0.0, 1.5, 21.07], [5.99, 4.49, 21.07], [8.99, 8.99, 21.07], [3.0, 3.0, 21.07], [8.99, 3.0, 21.07], [3.0, 8.99, 21.07], [5.99, 1.5, 21.07], [0.0, 4.49, 21.07], [0.0, 10.48, 21.07], [5.99, 7.49, 21.07], [3.6, 4.78, 21.43], [9.59, 1.21, 21.43], [8.38, 10.77, 21.43], [2.39, 7.2, 21.43], [4.78, 8.62, 21.67], [7.2, 2.63, 21.67], [1.21, 3.36, 21.67], [10.77, 9.35, 21.67], [0.61, 11.61, 22.28], [5.38, 0.37, 22.28], [6.6, 6.36, 22.28], [11.37, 5.62, 22.28], [8.99, 5.99, 22.56], [3.0, 0.0, 22.56], [8.99, 0.0, 22.56], [3.0, 5.99, 22.56], [8.62, 8.38, 22.85], [9.35, 3.6, 22.85], [2.63, 9.59, 22.85], [3.36, 2.39, 22.85], [6.36, 10.2, 23.48], [0.35, 7.77, 23.45], [5.62, 4.21, 23.45], [11.62, 1.78, 23.45], [1.79, 5.41, 23.74], [10.19, 11.38, 23.72], [4.21, 6.59, 23.71], [7.76, 0.6, 23.68], [1.5, 2.98, 23.99], [10.48, 8.98, 24.03], [4.51, 8.98, 23.98], [7.47, 2.97, 23.97], [5.96, 5.99, 24.05], [5.96, 0.02, 24.06], [0.01, 5.99, 24.07], [0.02, 0.01, 24.07], [10.49, 2.98, 24.03], [1.48, 8.97, 24.01], [7.5, 8.99, 24.07], [4.49, 3.0, 24.03], [10.19, 6.58, 24.42], [1.79, 0.62, 24.45], [7.74, 5.34, 24.41], [4.18, 11.42, 24.46], [5.63, 1.82, 24.68], [11.62, 4.18, 24.7], [6.36, 7.78, 24.67], [0.36, 10.16, 24.68], [3.34, 3.64, 25.18], [2.62, 8.31, 25.19], [9.31, 2.33, 25.17], [8.67, 9.59, 25.26], [2.97, 5.96, 25.71], [8.94, 11.93, 25.57], [2.98, 0.06, 25.66], [8.95, 5.97, 25.5], [11.43, 0.34, 25.89], [6.62, 11.71, 25.84], [5.39, 5.66, 25.91], [0.58, 6.38, 25.89], [7.23, 3.35, 26.63], [4.78, 9.5, 26.35], [10.81, 8.55, 26.61], [1.26, 2.45, 26.67], [8.35, 7.2, 26.58], [2.32, 10.74, 26.66], [3.64, 1.31, 26.69], [9.49, 4.77, 26.69], [0.09, 4.43, 27.0], [5.84, 1.52, 27.07], [6.01, 7.58, 26.99], [0.06, 10.41, 27.0], [3.04, 3.05, 26.89], [8.96, 9.01, 27.13], [3.02, 9.09, 26.74], [9.04, 2.93, 26.85], [0.04, 7.42, 27.21], [6.03, 10.55, 27.04], [5.98, 4.52, 27.13], [11.89, 1.46, 27.21], [9.67, 10.72, 27.44], [3.72, 7.64, 27.66], [2.27, 4.67, 27.31], [8.57, 1.25, 27.55], [10.72, 2.74, 27.48], [1.34, 8.56, 27.74], [7.19, 9.36, 27.48], [4.71, 3.43, 27.61], [6.62, 5.67, 28.37], [11.43, 6.2, 28.42], [5.65, 11.64, 28.36], [9.06, 6.15, 28.36], [9.8, 0.23, 28.42], [9.14, 8.24, 28.85], [2.9, 5.56, 39.91], [2.9, 8.56, 40.74], [2.9, 8.55, 37.63], [2.9, 5.56, 36.89], [2.98, 5.55, 33.73], [2.89, 8.57, 34.14], [2.73, 8.1, 29.51], [2.93, 5.37, 30.65], [8.89, 5.56, 39.91], [8.89, 8.56, 40.74], [8.89, 8.55, 37.63], [8.89, 5.56, 36.89], [9.03, 5.59, 34.01], [8.87, 8.61, 34.1], [8.91, 8.48, 30.93], [8.9, 5.43, 31.14], [11.89, 2.57, 39.91], [11.89, 5.56, 40.74], [11.89, 5.56, 37.63], [11.89, 2.56, 36.89], [11.91, 2.51, 33.53], [0.01, 5.53, 33.96], [11.87, 5.81, 30.75], [0.04, 2.85, 30.47], [2.9, 11.55, 39.91], [2.9, 2.57, 40.74], [2.9, 2.56, 37.63], [2.9, 11.55, 36.89], [2.92, 11.58, 33.48], [2.91, 2.56, 34.18], [2.96, 2.36, 31.16], [2.65, 11.34, 30.34], [5.9, 2.57, 39.91], [5.9, 5.56, 40.74], [5.9, 5.56, 37.63], [5.9, 2.56, 36.89], [5.88, 2.46, 33.62], [5.98, 5.49, 33.8], [5.94, 5.51, 30.51], [6.05, 2.52, 30.55], [8.89, 11.55, 39.91], [8.89, 2.57, 40.74], [8.89, 2.56, 37.63], [8.89, 11.55, 36.89], [9.0, 11.63, 33.77], [8.89, 2.6, 34.27], [9.07, 2.44, 31.28], [8.61, 11.42, 30.77], [11.89, 8.56, 39.91], [11.89, 11.55, 40.74], [11.89, 11.55, 37.63], [11.89, 8.55, 36.89], [11.87, 8.52, 33.8], [11.96, 11.52, 34.09], [11.71, 11.9, 30.87], [11.94, 8.8, 30.81], [5.9, 8.56, 39.91], [5.9, 11.55, 40.74], [5.9, 11.55, 37.63], [5.9, 8.55, 36.89], [5.84, 8.47, 33.76], [5.92, 11.47, 33.87], [5.59, 11.54, 30.48], [5.72, 8.5, 30.67]], "relaxed_positions_A": [[3.44, 8.16, 7.26], [3.05, 6.22, 7.54], [8.24, 7.06, 7.92], [5.26, 6.11, 7.91], [0.71, 5.68, 7.85], [6.47, 0.23, 7.8], [1.26, 9.34, 8.44], [10.67, 3.39, 8.51], [4.76, 2.68, 8.6], [7.06, 8.28, 8.18], [2.22, 1.45, 8.76], [8.18, 5.45, 8.46], [9.74, 7.79, 8.36], [3.8, 10.69, 8.85], [6.05, 10.54, 8.94], [0.18, 7.47, 9.0], [0.06, 1.6, 9.19], [5.93, 4.47, 9.12], [9.35, 9.17, 9.43], [3.05, 2.94, 9.27], [9.17, 2.77, 9.26], [3.1, 9.03, 8.74], [6.03, 1.47, 8.87], [11.92, 4.57, 8.98], [0.69, 10.15, 9.83], [5.76, 7.37, 9.02], [3.47, 4.73, 9.38], [9.76, 1.13, 9.43], [8.44, 10.63, 9.47], [2.39, 7.2, 9.48], [4.72, 8.54, 9.76], [7.38, 2.68, 9.29], [1.11, 3.48, 9.75], [11.03, 9.41, 9.96], [0.58, 11.78, 10.3], [5.48, 0.47, 10.28], [6.52, 6.38, 10.33], [11.26, 5.71, 10.22], [8.96, 5.95, 10.58], [3.12, 0.08, 10.33], [9.02, 11.94, 10.48], [2.94, 5.94, 10.56], [8.68, 8.31, 10.88], [9.31, 3.62, 10.88], [2.22, 9.74, 10.84], [3.35, 2.39, 10.96], [6.37, 10.2, 11.45], [0.38, 7.73, 11.54], [5.65, 4.16, 11.46], [11.59, 1.82, 11.51], [1.75, 5.37, 11.74], [10.18, 11.38, 11.73], [4.16, 6.53, 11.7], [7.82, 0.64, 11.66], [1.49, 2.99, 12.11], [10.5, 8.95, 12.21], [4.47, 9.03, 11.97], [7.47, 2.96, 12.13], [5.96, 6.0, 12.06], [5.99, 0.0, 12.02], [11.97, 5.99, 12.07], [11.98, 0.04, 12.11], [10.47, 3.02, 12.1], [1.44, 8.95, 12.2], [7.48, 8.98, 12.07], [4.51, 2.98, 12.12], [10.19, 6.59, 12.46], [1.76, 0.62, 12.48], [7.78, 5.38, 12.44], [4.2, 11.36, 12.4], [5.64, 1.78, 12.74], [11.58, 4.23, 12.7], [6.32, 7.79, 12.68], [0.32, 10.18, 12.76], [3.36, 3.6, 13.29], [2.63, 8.38, 13.29], [9.35, 2.39, 13.29], [8.62, 9.59, 13.29], [3.0, 5.99, 13.58], [8.99, 0.0, 13.58], [3.0, 0.0, 13.58], [8.99, 5.99, 13.58], [11.37, 0.37, 13.86], [6.6, 11.61, 13.86], [5.38, 5.62, 13.86], [0.61, 6.36, 13.86], [7.2, 3.36, 14.47], [4.78, 9.35, 14.47], [10.77, 8.62, 14.47], [1.21, 2.63, 14.47], [8.38, 7.2, 14.71], [2.39, 10.77, 14.71], [3.6, 1.21, 14.71], [9.59, 4.78, 14.71], [0.0, 4.49, 15.08], [5.99, 1.5, 15.08], [5.99, 7.49, 15.08], [0.0, 10.48, 15.08], [3.0, 3.0, 15.08], [8.99, 8.99, 15.08], [3.0, 8.99, 15.08], [8.99, 3.0, 15.08], [0.0, 7.49, 15.08], [5.99, 10.48, 15.08], [5.99, 4.49, 15.08], [0.0, 1.5, 15.08], [9.59, 10.77, 15.44], [3.6, 7.2, 15.44], [2.39, 4.78, 15.44], [8.38, 1.21, 15.44], [10.77, 2.63, 15.68], [1.21, 8.62, 15.68], [7.2, 9.35, 15.68], [4.78, 3.36, 15.68], [6.6, 5.62, 16.29], [11.37, 6.36, 16.29], [0.61, 0.37, 16.29], [5.38, 11.61, 16.29], [3.0, 0.0, 16.57], [8.99, 5.99, 16.57], [3.0, 5.99, 16.57], [8.99, 0.0, 16.57], [2.63, 2.39, 16.86], [3.36, 9.59, 16.86], [8.62, 3.6, 16.86], [9.35, 8.38, 16.86], [0.37, 4.21, 17.46], [6.36, 1.78, 17.46], [11.61, 10.2, 17.46], [5.62, 7.77, 17.46], [7.77, 11.37, 17.7], [4.21, 5.38, 17.7], [10.2, 0.61, 17.7], [1.78, 6.6, 17.7], [7.49, 8.99, 18.07], [4.49, 3.0, 18.07], [10.48, 3.0, 18.07], [1.5, 8.99, 18.07], [0.0, 0.0, 18.07], [0.0, 5.99, 18.07], [5.99, 0.0, 18.07], [5.99, 5.99, 18.07], [4.49, 8.99, 18.07], [7.49, 3.0, 18.07], [1.5, 3.0, 18.07], [10.48, 8.99, 18.07], [4.21, 0.61, 18.44], [7.77, 6.6, 18.44], [1.78, 11.37, 18.44], [10.2, 5.38, 18.44], [11.61, 7.77, 18.68], [5.62, 10.2, 18.68], [0.37, 1.78, 18.68], [6.36, 4.21, 18.68], [9.35, 9.59, 19.28], [8.62, 2.39, 19.28], [3.36, 8.38, 19.28], [2.63, 3.6, 19.28], [8.99, 0.0, 19.57], [3.0, 5.99, 19.57], [8.99, 5.99, 19.57], [3.0, 0.0, 19.57], [5.38, 6.36, 19.85], [0.61, 5.62, 19.85], [11.37, 11.61, 19.85], [6.6, 0.37, 19.85], [1.21, 9.35, 20.46], [10.77, 3.36, 20.46], [4.78, 2.63, 20.46], [7.2, 8.62, 20.46], [2.39, 1.21, 20.7], [8.38, 4.78, 20.7], [9.59, 7.2, 20.7], [3.6, 10.77, 20.7], [5.99, 10.48, 21.07], [0.0, 7.49, 21.07], [0.0, 1.5, 21.07], [5.99, 4.49, 21.07], [8.99, 8.99, 21.07], [3.0, 3.0, 21.07], [8.99, 3.0, 21.07], [3.0, 8.99, 21.07], [5.99, 1.5, 21.07], [0.0, 4.49, 21.07], [0.0, 10.48, 21.07], [5.99, 7.49, 21.07], [3.6, 4.78, 21.43], [9.59, 1.21, 21.43], [8.38, 10.77, 21.43], [2.39, 7.2, 21.43], [4.78, 8.62, 21.67], [7.2, 2.63, 21.67], [1.21, 3.36, 21.67], [10.77, 9.35, 21.67], [0.61, 11.61, 22.28], [5.38, 0.37, 22.28], [6.6, 6.36, 22.28], [11.37, 5.62, 22.28], [8.99, 5.99, 22.56], [3.0, 0.0, 22.56], [8.99, 0.0, 22.56], [3.0, 5.99, 22.56], [8.62, 8.38, 22.85], [9.35, 3.6, 22.85], [2.63, 9.59, 22.85], [3.36, 2.39, 22.85], [6.37, 10.2, 23.47], [0.36, 7.76, 23.44], [5.63, 4.22, 23.43], [11.62, 1.78, 23.44], [1.78, 5.41, 23.73], [10.2, 11.38, 23.7], [4.21, 6.59, 23.71], [7.76, 0.6, 23.67], [1.5, 2.98, 24.04], [10.48, 8.98, 24.06], [4.52, 8.99, 24.01], [7.47, 2.97, 24.01], [5.96, 6.0, 24.07], [5.97, 0.02, 24.08], [0.01, 5.99, 24.08], [0.01, 0.0, 24.08], [10.49, 2.98, 24.03], [1.49, 8.97, 24.02], [7.51, 9.0, 24.08], [4.5, 3.01, 24.02], [10.2, 6.58, 24.42], [1.79, 0.6, 24.44], [7.75, 5.35, 24.4], [4.19, 11.42, 24.45], [5.63, 1.82, 24.66], [11.62, 4.19, 24.68], [6.36, 7.78, 24.67], [0.36, 10.16, 24.67], [3.36, 3.66, 25.16], [2.63, 8.31, 25.2], [9.31, 2.33, 25.16], [8.68, 9.6, 25.27], [2.97, 5.98, 25.73], [8.95, 11.93, 25.59], [2.99, 0.05, 25.66], [8.96, 5.96, 25.5], [11.41, 0.33, 25.87], [6.61, 11.71, 25.84], [5.4, 5.67, 25.91], [0.57, 6.38, 25.9], [7.24, 3.36, 26.62], [4.78, 9.5, 26.37], [10.81, 8.57, 26.62], [1.25, 2.46, 26.54], [8.36, 7.2, 26.58], [2.32, 10.72, 26.64], [3.65, 1.31, 26.67], [9.51, 4.76, 26.67], [0.08, 4.42, 27.02], [5.84, 1.53, 27.11], [6.02, 7.58, 27.04], [0.08, 10.43, 27.02], [3.04, 3.05, 26.85], [8.97, 9.02, 27.14], [3.01, 9.08, 26.76], [9.05, 2.92, 26.84], [0.04, 7.43, 27.22], [6.04, 10.56, 27.05], [5.98, 4.53, 27.13], [11.94, 1.42, 27.2], [9.66, 10.76, 27.48], [3.72, 7.63, 27.67], [2.26, 4.65, 27.29], [8.55, 1.25, 27.52], [10.73, 2.69, 27.46], [1.35, 8.55, 27.74], [7.2, 9.36, 27.45], [4.7, 3.43, 27.58], [6.59, 5.67, 28.39], [11.44, 6.2, 28.42], [5.69, 11.65, 28.38], [9.06, 6.14, 28.36], [9.71, 0.27, 28.49], [9.13, 8.22, 28.83], [2.88, 5.5, 39.82], [2.88, 8.5, 40.65], [2.89, 8.5, 37.54], [2.89, 5.5, 36.8], [2.96, 5.5, 33.66], [2.9, 8.56, 34.0], [2.75, 8.14, 29.53], [2.97, 5.39, 30.6], [8.87, 5.5, 39.82], [8.87, 8.5, 40.65], [8.88, 8.5, 37.54], [8.88, 5.5, 36.8], [8.95, 5.56, 33.95], [8.89, 8.55, 34.09], [8.89, 8.44, 30.88], [8.95, 5.37, 31.1], [11.87, 2.51, 39.82], [11.87, 5.51, 40.65], [11.87, 5.5, 37.54], [11.87, 2.51, 36.8], [11.89, 2.48, 33.44], [-0.04, 5.5, 33.89], [11.94, 5.78, 30.65], [0.15, 2.85, 30.35], [2.88, 11.5, 39.82], [2.88, 2.51, 40.65], [2.89, 2.51, 37.54], [2.89, 11.49, 36.8], [2.92, 11.62, 33.4], [2.84, 2.55, 34.14], [3.05, 2.36, 31.09], [2.69, 11.33, 30.33], [5.88, 2.51, 39.82], [5.88, 5.51, 40.65], [5.88, 5.5, 37.54], [5.88, 2.51, 36.8], [5.77, 2.44, 33.57], [5.94, 5.46, 33.85], [5.97, 5.49, 30.52], [6.11, 2.51, 30.49], [8.87, 11.5, 39.82], [8.87, 2.51, 40.65], [8.88, 2.51, 37.54], [8.88, 11.49, 36.8], [8.96, 11.56, 33.76], [8.85, 2.54, 34.06], [9.2, 2.35, 30.99], [8.6, 11.34, 30.88], [11.87, 8.5, 39.82], [11.87, 11.5, 40.65], [11.87, 11.49, 37.54], [11.87, 8.5, 36.8], [11.91, 8.54, 33.79], [11.94, 11.53, 34.04], [11.71, 11.94, 30.74], [11.91, 8.79, 30.79], [5.88, 8.5, 39.82], [5.88, 11.5, 40.65], [5.88, 11.49, 37.54], [5.88, 8.5, 36.8], [5.86, 8.47, 33.74], [5.89, 11.46, 33.97], [5.61, 11.53, 30.48], [5.74, 8.48, 30.63]], "largest_force_eV_per_A": 0.066}, "notes_on_the_results": {"warnings": ["Y₃Al₅O₁₂'s bare levels, and so the dipole, are those of its partly filled plane, and may be far from a real surface's. So may the line-up, where the crystals hardly bond.", "The joined cell has rearranged, moving an atom of Ho in HoTe by 1.2 Å, and another search could end elsewhere.", "In the joined cell, through much of the slab of HoTe, some distances between neighbours have changed by about 0.4 Å beyond any strain, so it may no longer have the structure that is named."]}, "run_times": ["structure search with the learned potential PET-MAD and D3 (344 atoms): 1,351 s on 16 vCPUs (AMD EPYC).", "r²SCAN+rVV10 potentials and edges of a bulk crystal in our DFT code (80 atoms): 13 s on 16 vCPUs (AMD EPYC).", "HSE06 band edges of a bulk crystal in our DFT code (80 atoms): 28 s on 60 vCPUs (AMD EPYC).", "r²SCAN+rVV10 relaxation of a slab in our DFT code, 3 runs (64 to 344 atoms): 150 to 3,089 s each on 16 vCPUs (Intel Xeon).", "r²SCAN+rVV10 single point of a slab in our DFT code, 3 runs (64 to 344 atoms): 39 to 824 s each on 16 vCPUs (AMD EPYC, Intel Xeon)."]}